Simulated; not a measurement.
{"formula": "SrTi2O5", "space_group": "C2", "property": "elastic stiffness", "method": {"name": "r²SCAN, from the stresses under strains of about 1% with the atoms relaxed, at 0 K", "program": "dft", "known_error": "In our tests of r²SCAN on semiconductors and insulators without moments, the bulk modulus was typically 6% from the measured one (167 crystals), and the shear modulus 4%, mostly too high (57)."}, "notes": ["The constants are the independent ones, in Voigt's notation, with x along a and y in the plane of a and b.", "The first three moduli are a polycrystal's, as Hill's means of Reuss's and Voigt's bounds, and they give the sound speeds and the Debye temperature. The hydrostatic bulk modulus is a single crystal's, in the limit of zero pressure. The minimum conductivity is Cahill's estimate of what vibrations alone would carry in the same solid fully disordered, at high temperature, and isn't the crystal's.", "An elastically stable crystal can still have unstable vibrations.", "The remaining notes are on the crystal's structure and ground state.", "The gap in r²SCAN is typically 20 to 30% too narrow, by our tests."], "values": {"bulk_modulus_GPa": 137, "shear_modulus_GPa": 65.1, "young_modulus_GPa": 169, "poisson_ratio": 0.29, "elastically_stable": true, "elastic_constants_GPa": {"C11": 224, "C12": 94.6, "C13": 101, "C22": 271, "C23": 112, "C33": 154, "C44": 99.9, "C55": 57.2, "C66": 78.1, "C15": 0.3, "C25": -10.1, "C35": -7.0, "C46": -13.7}, "density_g_per_cm3": 4.47, "hydrostatic_bulk_modulus_GPa": 133, "bulk_modulus_bounds_GPa": [133, 141], "shear_modulus_bounds_GPa": [60.5, 69.8], "universal_anisotropy_index": 0.83, "bulk_over_shear_modulus": 2.1, "young_moduli_along_x_y_z_GPa": [155, 186, 87.2], "linear_compressibilities_along_x_y_z_per_TPa": [1.99, 1.24, 4.31], "longitudinal_sound_speed_km_per_s": 7.07, "transverse_sound_speed_km_per_s": 3.82, "mean_sound_speed_km_per_s": 4.26, "debye_temperature_K": 550, "minimum_lattice_thermal_conductivity_W_per_m_K": 1.5}, "structure": {"cell": {"a": 16.694, "b": 3.867, "c": 9.293, "beta": 102.14}, "sites": [["Sr", "2a", 0, 0, 0], ["Sr", "4c", 0.1409, 0.0014, 0.5013], ["Ti", "4c", 0.0384, 0.5237, 0.7088], ["Ti", "4c", 0.162, 0.4955, 0.1957], ["Ti", "4c", 0.2068, 0.4926, 0.8715], ["O", "2b", 0, 0.4898, 0.5], ["O", "4c", 0.0356, 0.9899, 0.7093], ["O", "4c", 0.0512, 0.4913, 0.1911], ["O", "4c", 0.1095, 0.4956, 0.9291], ["O", "4c", 0.154, 0.4966, 0.6804], ["O", "4c", 0.1725, 0.9949, 0.1638], ["O", "4c", 0.202, 0.498, 0.3851], ["O", "4c", 0.2356, 0.9942, 0.8964]], "relaxed_in": "r²SCAN", "starting_structure": "a guess, made by putting other elements into another crystal's structure, and relaxing or resizing it with learned potentials"}, "ground_state": {"method": "r²SCAN", "program": "dft", "energy_above_hull_meV_per_atom": 11, "magnetic_order": "none"}, "run_times": {"this_property": ["r²SCAN relaxation in a fixed cell for the elastic constants, 9 runs (24 atoms, 80 k-points): from 12 s (1 step) to 60 s (7 steps) on 16 vCPUs, summing to 6.3 min."]}}